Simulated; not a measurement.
{"title": "Electromigration barriers: the Al vacancy in LiAl", "crystal": {"formula": "LiAl", "structure": "B32", "space group": "Fd-3m (227)", "r²SCAN conventional cell's edges in Å, and its angles": [6.344, 6.344, 6.344, 90.0, 90.0, 90.0]}, "method": "Plane-wave PAW DFT in our DFT code, in a periodic cell of 108 sites, at the perfect crystal's lattice at 0 K, with no spin–orbit coupling or zero-point energy. The learned potential PET-MAD proposed the starting structures, and gives none of the values. Structures and vibrations are r²SCAN's, without spin, with 0.25 eV of Gaussian smearing and k-points about 0.23 Å⁻¹ apart. Energies are single points on an interpolated mesh that is three times as fine, extrapolated from 0.15 eV of smearing to none, each with a search for lower electronic and magnetic states at 0.33 Å⁻¹. PBEsol and RPBE take those structures, scaled to their own volumes of the crystal. The smooth cutoff's middle is 360 eV in r²SCAN and 360 eV in the others. Each energy is corrected to zero pressure, by r²SCAN's stress and bulk modulus. The vibrations of form 2, form 3, form 4, the saddle of hop 2 and the saddle of hop 3 were run separately, in 12 minutes on an H100, and aren't among its listed runs.", "lab_check": "This method missed its lab check. The main method differed from the measured values of 12 energies of vacancies' formation and migration by 12% on average; 5 elements' activation energies of self-diffusion by 3% on average; 5 elements' diffusion coefficients at high temperatures by a factor of 6.9 on average (all too low); 7 tracers' activation energies in compounds by 27% on average (5 too high); and 4 tracers' diffusion coefficients in compounds by a factor of 110 on average (all too low). Those are in Al, Co, Cu, Mo, MoSi2, Ni2Si, Ni3Al, NiAl, TiAl and W, and we found no firm value for Ru, Rh or Ir. Only the compounds' tracers were outside our limits. Compounds were taken as exactly stoichiometric, though a slight excess of one element can move their energies by more than these misses.", "our_tests": "In r²SCAN, in five or six crystals of high symmetry, cells of over twice the size moved 24 single defects' formation energies by 2% on average (0.13 eV at most), and 10 vacancies' barriers by 2% (0.08 eV). One of those cells' 9 searches for an interstitial missed its lowest form, by 0.2 eV. Denser k-points moved such energies by under 1% on average, and prefactors by up to threefold. A second search, on another potential, repeated 20 of 20 defects' barriers, and VASP's single points differed on 13 by under 1% on average (0.04 eV at most). A search can still miss a lower form or route. ", "about": "As this defect travels it carries 1 Al atom the other way. A migration barrier is the highest saddle of the lowest route found on which the defect advances without end, over the lowest form that has the same atoms, which needn't lie on that route. How much it carries depends on its number too, so the activation energy adds its formation energy, with atoms taken from or given to the bulk. That is an effective energy at 300 °C, with the chemical potentials that the bulk's single defects set at the exact composition. Rates are from classical harmonic transition-state theory, with the forms in equilibrium with each other, and are poor for barriers under about 0.15 eV. All methods use r²SCAN's vibrations of all the free atoms, in which any mode under 1.0 THz counts as that, but for a saddle's unstable one. Diffusion is that of a walk on the listed hops. A hop with no prefactor of its own takes that of r²SCAN's limiting one, and a form with no vibrations of its own takes the entropy of r²SCAN's lowest. The walk's count of parallel paths can be threefold off. The temperatures stand for a working chip, an accelerated test and the hottest step in making its wiring, at zero pressure. The current's force isn't calculated here. Lengths are in Å, volumes in Å³, charges in e and moments in μB. Bader charges are rough, and are left out where the program found their basins unstable. In r²SCAN the Al vacancy rests at 0 K as Li vacancy and Li on Al's site, which is 0.46 eV lower, and its barrier counts from there.", "search": {"about": "The potential tried hops of near atoms of either element into an empty site, and of two in a chain where one alone fell back. The defect had to stay within about 5 Å across, with at most three further misplaced atoms or empty sites. It sought no saddle over 7 eV. r²SCAN screened the likely hops by single points, and refined the lowest routes by climbing-image elastic bands.", "on the potential": {"forms": 12, "elastic bands": 40}, "in r²SCAN": {"single points": 18, "relaxations": 9, "elastic bands": 5}}, "binding energy of form 1 against its parts far apart (Li vacancy and Li on Al's site), in eV, positive if bound": {"r²SCAN": -0.11, "PBEsol": -0.07, "RPBE": -0.07}, "supercell": [[0.0, 9.5155, 9.5155], [9.5155, 0.0, 9.5155], [9.5155, 9.5155, 0.0]], "perfect crystal, in r²SCAN": {"Li": {"mean Bader charge": 0.85, "mean Bader volume": 3.7}, "Al": {"mean Bader charge": -0.85, "mean Bader volume": 28.2}}, "forms, with energies over each method's lowest": [{"form": 1, "energy, eV": {"r²SCAN": 0.0, "PBEsol": 0.0, "RPBE": 0.0}, "in r²SCAN": {"parts": [{"part": "Li vacancy", "neighbours": {"Li": "3 at 2.51, 1 at 2.54", "Al": "4 at 2.68, 6 at 3.21"}, "neighbours in the perfect cell": {"Li": "4 at 2.75", "Al": "4 at 2.75, 6 at 3.17"}, "neighbours' mean Bader charges": {"Li": 0.85, "Al": -0.81}}, {"part": "Li on Al's site", "neighbours": {"Li": "4 at 2.64, 5 at 3.18, 1 at 3.29", "Al": "4 at 2.74"}, "Bader charge": 0.81, "Bader volume": 3.7}], "the parts' distances from each other, from an antisite's lattice site": [5.26], "structure": {"elements, in order": "Li54Al53", "positions": [[4.7493, 4.7458, 4.7367], [3.1061, 3.0884, 3.1337], [7.9409, 7.9376, 4.7369], [6.348, 6.3387, 3.1557], [11.0984, 11.1028, 1.5825], [9.5975, 9.5806, 3.134], [7.9457, 4.7413, 7.9471], [6.3201, 3.1342, 6.3497], [11.2359, 8.0659, 7.7925], [9.5535, 6.3672, 6.3499], [14.1373, 10.9674, 7.7932], [11.2252, 10.9778, 4.8705], [11.1002, 4.7627, 11.1012], [9.576, 3.1117, 9.581], [14.2793, 7.9237, 11.1044], [12.6878, 6.3569, 9.4834], [17.4406, 11.1028, 11.1006], [15.846, 9.515, 9.4832], [4.7423, 7.9451, 7.9457], [3.1587, 6.338, 6.3437], [7.9284, 11.1087, 7.9359], [6.3493, 9.5289, 6.3439], [11.0945, 14.2745, 7.9362], [9.5294, 12.6736, 6.3243], [7.9292, 7.9284, 11.101], [6.3443, 6.3434, 9.5248], [11.0936, 11.109, 11.1057], [9.5411, 9.5091, 9.4925], [14.2745, 14.2735, 11.101], [12.6935, 12.6617, 9.4927], [11.0997, 7.9282, 14.2715], [9.5056, 6.3321, 12.6939], [14.2746, 11.1031, 14.2714], [12.6857, 9.5171, 12.6802], [17.4446, 14.2736, 14.2709], [15.8707, 12.6971, 12.6938], [4.7689, 11.1049, 11.0972], [3.107, 9.5806, 9.5843], [7.9287, 14.2746, 11.1026], [6.3397, 12.699, 9.5138], [11.098, 17.4347, 11.0974], [9.5042, 15.8634, 9.5138], [7.9345, 11.1064, 14.265], [6.3058, 9.4955, 12.7217], [11.0963, 14.2682, 14.2644], [9.5109, 12.6916, 12.6799], [14.1362, 17.582, 14.4121], [12.7072, 15.8972, 12.7217], [11.0989, 11.1041, 17.4426], [9.5022, 9.5068, 15.8695], [14.278, 14.2645, 17.4562], [12.6957, 12.7006, 15.8693], [17.4532, 17.4392, 17.4559], [15.834, 15.8837, 15.854], [0.0004, -0.002, 0.0009], [4.7453, 4.7483, 1.5809], [3.1734, 3.1711, 0.0016], [7.9385, 7.9416, 1.5807], [6.3298, 6.3569, -0.0031], [4.7111, 1.5379, 4.7844], [3.177, -0.0044, 3.1318], [7.9291, 4.7585, 4.7613], [6.3305, 3.1577, 3.1856], [11.1493, 7.9766, 4.7841], [9.5299, 6.3572, 3.1854], [7.9499, 1.5807, 7.9407], [6.385, 0.0073, 6.3445], [11.1068, 4.7373, 7.9409], [9.516, 3.1715, 6.3445], [14.2381, 7.9645, 7.8932], [12.6795, 6.3024, 6.3442], [1.5799, 4.7575, 4.7469], [0.0114, 3.1605, 3.192], [4.7584, 7.9292, 4.7583], [3.171, 6.3451, 3.1729], [7.9299, 11.1077, 4.7469], [6.3426, 9.5166, 3.1726], [4.757, 4.765, 7.9267], [3.1697, 3.2088, 6.3402], [7.9224, 7.9303, 7.9264], [6.3428, 6.3445, 6.3452], [11.1333, 11.0696, 7.8916], [9.4785, 9.5178, 6.3399], [7.9379, 4.7494, 11.1055], [6.3219, 3.1505, 9.4937], [11.1015, 7.9274, 11.11], [9.5367, 6.3654, 9.4935], [14.2753, 11.1012, 11.1099], [12.6838, 9.5188, 9.5557], [1.58, 7.9394, 7.9411], [0.0108, 6.3441, 6.3428], [4.7479, 11.1076, 7.9412], [3.1711, 9.5164, 6.3436], [7.928, 14.2749, 7.9254], [6.3429, 12.6767, 6.3428], [4.7473, 7.9402, 11.0932], [3.1734, 6.3429, 9.5127], [7.9272, 11.0964, 11.1024], [6.3447, 9.5139, 9.5124], [11.1063, 14.2756, 11.1024], [9.529, 12.6738, 9.5071], [7.9379, 7.9276, 14.2748], [6.3224, 6.365, 12.6974], [11.1006, 11.1022, 14.2744], [9.5189, 9.5158, 12.6851], [14.275, 14.2648, 14.2747], [12.6869, 12.6837, 12.6851]]}}}, {"form": 2, "energy, eV": {"r²SCAN": 0.02, "PBEsol": 0.02, "RPBE": 0.02}, "in r²SCAN": {"parts": ["Li vacancy", "Li on Al's site"], "the parts' distances from each other, from an antisite's lattice site": [5.49], "its vibrations' entropy over form 1's, with thermal expansion, in k": 0.1, "its share of these defects at 300 °C": 0.16}}, {"form": 3, "energy, eV": {"r²SCAN": 0.08, "PBEsol": 0.09, "RPBE": 0.08}, "in r²SCAN": {"parts": ["Li vacancy", "Li on Al's site"], "the parts' distances from each other, from an antisite's lattice site": [5.49], "its vibrations' entropy over form 1's, with thermal expansion, in k": 0.7, "its share of these defects at 300 °C": 0.08}}, {"form": 4, "energy, eV": {"r²SCAN": 0.09, "PBEsol": 0.08, "RPBE": 0.08}, "in r²SCAN": {"parts": ["Li vacancy", "Li on Al's site"], "the parts' distances from each other, from an antisite's lattice site": [3.17], "its vibrations' entropy over form 1's, with thermal expansion, in k": 0.5, "its share of these defects at 300 °C": 0.09}}, {"form": 5, "energy, eV": {"r²SCAN": 0.14, "PBEsol": 0.14, "RPBE": 0.12}, "in r²SCAN": {"parts": ["Li vacancy", "Li on Al's site"], "the parts' distances from each other, from an antisite's lattice site": [2.75]}}, {"form": 6, "energy, eV": {"r²SCAN": 0.46, "PBEsol": 0.42, "RPBE": 0.4}, "in r²SCAN": {"parts": ["Al vacancy"], "other atoms far off any site, with that distance": [["Li", 0.71], ["Li", 0.71], ["Li", 0.71], ["Li", 0.7]]}}, {"form": 7, "energy, eV": {"r²SCAN": 1.26, "PBEsol": 0.96, "RPBE": 0.98}, "in r²SCAN": {"parts": ["Li vacancy", "Li on Al's site", "Li on Al's site", "Al on Li's site"], "the parts' distances from each other, from an antisite's lattice site": [3.17, 2.75, 2.75, 2.75, 2.75, 3.17]}}, {"form": 8, "energy, eV": {"r²SCAN": 1.33, "PBEsol": 1.02, "RPBE": 1.04}, "in r²SCAN": {"parts": ["Li vacancy", "Li on Al's site", "Li on Al's site", "Al on Li's site"], "the parts' distances from each other, from an antisite's lattice site": [3.17, 2.75, 4.49, 2.75, 3.17, 2.75]}}, {"form": 9, "energy, eV": {"r²SCAN": 1.34, "PBEsol": 1.07, "RPBE": 1.07}, "in r²SCAN": {"parts": ["Li vacancy", "Li on Al's site", "Li on Al's site", "Al on Li's site"], "the parts' distances from each other, from an antisite's lattice site": [2.75, 3.17, 2.75, 2.75, 3.17, 2.75], "other atoms far off any site, with that distance": [["Al", 1.37]]}}], "hops, with energies likewise": [{"hop": 1, "from form": 7, "to form": 9, "moves": ["Al goes 0.98 Å along about ⟨11-1⟩, from Li's site to off the sites"], "saddle, eV": {"r²SCAN": 1.34, "PBEsol": 1.06, "RPBE": 1.06}}, {"hop": 2, "from form": 8, "to form": 7, "moves": ["Li goes 2.31 Å along about ⟨-111⟩, from Li's site to Li's site"], "saddle, eV": {"r²SCAN": 1.41, "PBEsol": 1.12, "RPBE": 1.11}, "r²SCAN Vineyard prefactor from form 1, THz": 16.0}, {"hop": 3, "from form": 4, "to form": 6, "moves": ["Li goes 3.31 Å along about ⟨001⟩, from Al's site to Li's site"], "saddle, eV": {"r²SCAN": 1.32, "PBEsol": 1.26, "RPBE": 1.2}, "r²SCAN Vineyard prefactor from form 1, THz": 60.0}, {"hop": 4, "from form": 4, "to form": 8, "moves": ["Li goes 2.61 Å along about ⟨11-1⟩, from Li's site to Al's site", "Al goes 2.46 Å along about ⟨-111⟩, from Al's site to Li's site"], "saddle, eV": {"r²SCAN": 1.54, "PBEsol": 1.21, "RPBE": 1.22}, "r²SCAN Vineyard prefactor from form 1, THz": 33.0}, {"hop": 5, "from form": 6, "to form": 6, "moves": ["Al goes 2.85 Å along about ⟨111⟩, from Al's site to Al's site"], "saddle, eV": {"r²SCAN": 1.46, "PBEsol": 1.14, "RPBE": 1.21}, "r²SCAN Vineyard prefactor from form 1, THz": 350.0}], "directions": {"in any direction": {"the hops in one period of r²SCAN's route, each in some orientation and sense": [5, 5], "limiting hop": {"r²SCAN": 5, "PBEsol": 5, "RPBE": 5}, "migration barrier, eV": {"r²SCAN": 1.46, "PBEsol": 1.14, "RPBE": 1.21, "spread": "0.32 eV, or 25% of their mean size"}, "form 1 isn't on this route, whose barrier from its own lowest form is, in eV": {"r²SCAN": 1.01, "PBEsol": 0.73, "RPBE": 0.81}, "r²SCAN migration volume": -5.0, "rates": {"r²SCAN unstable mode, i THz": 4.3, "r²SCAN Vineyard prefactor from form 1, in the fixed cell, THz": 350.0, "prefactor with thermal expansion, as used, THz": 91.0, "log10 of the passages over one such saddle each way, per second, over the number of defects in the lowest form": {"100 °C": {"r²SCAN": -5.8, "PBEsol": -1.5, "RPBE": -2.4, "spread": 4.3}, "300 °C": {"r²SCAN": 1.1, "PBEsol": 3.9, "RPBE": 3.3, "spread": 2.8}, "400 °C": {"r²SCAN": 3.0, "PBEsol": 5.4, "RPBE": 4.9, "spread": 2.4}}}, "log10 of the defect's own diffusion coefficient at 300 °C, in cm²/s": {"r²SCAN": -15.3, "PBEsol": -12.5, "RPBE": -12.9}, "limiting saddle, in r²SCAN": {"moving atoms": [{"element": "Al", "off the straight line": 0.0, "neighbours": {"Li": "6 at 2.66"}, "Bader charge": -0.87, "Bader volume": 31.3}], "structure": {"elements, in order": "Li54Al53", "positions": [[4.6879, 4.6873, 4.687], [2.9254, 2.9257, 2.9254], [7.9206, 7.9209, 4.7407], [6.3412, 6.341, 3.1431], [11.0995, 11.0992, 4.8219], [9.5739, 9.5734, 3.2464], [7.9206, 4.7406, 7.9208], [6.3407, 3.1434, 6.34], [11.0961, 7.9314, 7.9313], [9.5122, 6.3357, 6.3359], [14.2643, 11.1156, 7.922], [12.6961, 9.5019, 6.3536], [11.0988, 4.8217, 11.0997], [9.5735, 3.245, 9.5737], [14.2634, 7.9212, 11.1153], [12.6954, 6.3526, 9.5015], [17.3711, 11.0435, 11.0437], [15.7953, 9.5171, 9.5176], [4.7403, 7.9206, 7.9211], [3.1438, 6.34, 6.3403], [7.931, 11.0956, 7.9317], [6.3352, 9.5121, 6.3358], [11.115, 14.2639, 7.9211], [9.501, 12.6953, 6.3531], [7.9316, 7.9313, 11.0961], [6.3355, 6.3356, 9.5127], [11.1065, 11.1068, 11.1062], [9.5109, 9.5105, 9.5105], [14.2812, 14.2814, 11.1049], [12.6853, 12.686, 9.5209], [11.1157, 7.9219, 14.2642], [9.5019, 6.3535, 12.696], [14.2816, 11.1045, 14.2815], [12.6856, 9.5214, 12.6855], [17.4733, 14.2762, 14.2762], [15.8762, 12.6961, 12.6962], [4.8219, 11.1002, 11.0991], [3.2449, 9.5742, 9.5733], [7.9225, 14.264, 11.1156], [6.3537, 12.6961, 9.5017], [11.0446, 17.3717, 11.0431], [9.5181, 15.7955, 9.5173], [7.9213, 11.1149, 14.2633], [6.3526, 9.5014, 12.6948], [11.1041, 14.281, 14.2818], [9.5211, 12.6849, 12.6858], [14.2762, 17.4737, 14.2765], [12.6957, 15.876, 12.6969], [11.043, 11.0432, 17.3724], [9.5172, 9.5177, 15.7951], [14.2771, 14.2771, 17.4737], [12.6963, 12.6959, 15.8769], [17.6905, 17.6902, 17.6901], [15.9296, 15.9295, 15.9291], [0.7924, 0.7931, 0.794], [4.7087, 4.7086, 1.5792], [3.0819, 3.0821, -0.0134], [8.0209, 8.021, 1.5992], [6.3937, 6.3934, 0.0076], [4.7084, 1.5789, 4.708], [3.0814, -0.0132, 3.0814], [7.9209, 4.7441, 4.7438], [6.3377, 3.1629, 3.1626], [11.1101, 7.9241, 4.7604], [9.5075, 6.3421, 3.1777], [8.0196, 1.5993, 8.0201], [6.3929, 0.0071, 6.393], [11.1097, 4.7596, 7.9239], [9.5069, 3.1772, 6.3419], [14.2798, 7.9385, 7.9389], [12.6964, 6.3573, 6.3576], [1.5787, 4.708, 4.7082], [-0.0136, 3.0811, 3.0814], [4.7438, 7.9206, 4.7439], [3.1625, 6.3372, 3.1629], [7.9236, 11.1097, 4.76], [6.3415, 9.507, 3.1774], [4.7442, 4.7438, 7.9205], [3.163, 3.1627, 6.3374], [7.921, 7.921, 7.9211], [6.3229, 6.3229, 6.3228], [11.0956, 11.0957, 7.9308], [9.5031, 9.5034, 6.345], [7.9242, 4.7599, 11.1102], [6.3417, 3.1778, 9.5074], [11.0957, 7.9308, 11.0955], [9.5034, 6.3448, 9.5033], [14.2722, 11.1138, 11.1134], [12.6861, 9.5215, 9.5212], [1.5995, 8.0195, 8.0194], [0.0071, 6.393, 6.3925], [4.7601, 11.11, 7.9243], [3.1777, 9.5072, 6.342], [7.9388, 14.2799, 7.9387], [6.3576, 12.6964, 6.3578], [4.759, 7.9237, 11.1098], [3.1774, 6.3411, 9.5069], [7.931, 11.0955, 11.0955], [6.3447, 9.5031, 9.5037], [11.1135, 14.272, 11.1138], [9.5214, 12.6861, 9.5212], [7.9385, 7.9389, 14.2793], [6.3574, 6.3577, 12.6963], [11.1139, 11.1136, 14.2724], [9.5218, 9.5214, 12.6861], [14.2941, 14.2939, 14.2941], [12.6958, 12.6958, 12.696]]}}}}, "for reference, copper's vacancy, calculated alike": {"migration barrier, eV": {"r²SCAN": 0.81, "PBEsol": 0.82, "RPBE": 0.69}, "activation energy, with its formation, eV": {"r²SCAN": 1.96, "PBEsol": 2.07, "RPBE": 1.68}}, "notes_on_the_results": {"doubts": ["In r²SCAN, PBEsol and RPBE one defect would take over 5% of the sites (stoichiometric) at some temperature up to 400 °C, so the dilute model gives no values there."]}, "run_times": ["r²SCAN relaxation of the crystal, and its stresses in each functional, in our DFT code (4 atoms): 29 s on 16 vCPUs (AMD EPYC).", "r²SCAN relaxation in our DFT code (108 atoms): 8 s on 16 vCPUs (AMD EPYC).", "r²SCAN single point, with a search for lower electronic states, in our DFT code, 15 runs (107 to 108 atoms): 10 to 14 s each on one H200.", "PBEsol single point, with a search for lower electronic states, in our DFT code, 15 runs (107 to 108 atoms): 9 to 19 s each on one H200.", "RPBE single point, with a search for lower electronic states, in our DFT code, 15 runs (107 to 108 atoms): 9 to 20 s each on one H200.", "r²SCAN vibrations in our DFT code, 5 runs (107 to 108 atoms): 8 to 203 s each on one H200.", "search for forms and paths on a learned potential (107 atoms): 312 s on 16 vCPUs (AMD EPYC).", "r²SCAN single points on proposed structures in our DFT code, 3 runs (107 atoms): 9 to 10 s each on one H200.", "r²SCAN relaxation in our DFT code, 9 runs (107 atoms): 6 to 12 s each on one H200.", "r²SCAN climbing-image elastic band in our DFT code, 5 runs (107 atoms): 11 to 12 s each on one H200."]}